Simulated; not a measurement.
{"series": "Adsorption of Cl on the Cl-ended (100) faces of Si and Ge", "what_changes": "the share of Ge", "about": "These values are gathered from the members' own records, and the series may have further members that aren't given here. A pair of members is compared in the methods that have both. The methods disagree on it if two put it in opposite orders, each by more than any stated margin, and it's otherwise too close to tell if one is within that margin. Signs are counted likewise. A percentage is null where the mean size is within the margin. Agreement between methods doesn't show that they're right.", "quantities": [{"quantity": "adsorption energy, in eV", "methods_and_checks": ["Plane-wave PAW DFT, with one adsorbate in a periodic slab's cell. A learned potential proposed the poses, r²SCAN+rVV10 relaxed the best, and the other functionals took its lowest structure, which they relaxed again on metals and left as it was elsewhere, so another form may be lower in them. Each value is for the lowest structure found in which the adsorbate stays whole, counted from the clean slab and the free adsorbate, and is negative for binding. A member that reacted in every start, or in effect in its lowest structure, is missing. Reactions weren't searched for and no barrier was calculated, so a member with no remark on a lower product may be only metastable too. Members can also differ in their cell, as each one's coverage shows, and unlike surfaces in their slab's thickness and in how fully they're ended."], "members": [{"member": "Si(100)-(2×1), with one Cl on each dimer atom", "note": "0.8 per nm²; Cl bonded to the surface's Si at 2.06 Å, with 1 Si–Si bond of the slab opened, reaching below the outermost atoms; its class is unchecked against measurements", "r²SCAN+rVV10": -1.6, "rev-vdW-DF2": -1.57, "RPBE-D3": -1.29, "HSE06-D3": -1.6, "ωB97M-V": -1.49}, {"member": "Si₀.₅Ge₀.₅(100)-(2×1), with one Cl on each dimer atom", "note": "0.8 per nm²; Cl bonded to the surface's Si at 2.06 Å, with 1 Ge–Si bond of the slab opened; its class is unchecked against measurements; its own record has a doubt", "r²SCAN+rVV10": -1.91, "rev-vdW-DF2": -1.9, "RPBE-D3": -1.63, "HSE06-D3": -1.87, "ωB97M-V": -1.85}, {"member": "Ge(100)-(2×1), with one Cl on each dimer atom", "note": "0.8 per nm²; Cl bonded to the surface's Ge at 2.15 Å, with 1 Ge–Cl bond of the slab opened; this state may have a partly filled band, so its energy may depend more than usual on the coverage; its class is unchecked against measurements; its own record has a doubt", "r²SCAN+rVV10": -1.58, "rev-vdW-DF2": -1.8, "RPBE-D3": -1.54, "HSE06-D3": -1.35}], "agreement": {"margin": 0.05, "all methods": {"on_each_member's_sign": {"agree": 3, "disagree": 0}, "on_each_pair's_order": {"agree": 2, "disagree": 1}}, "rev-vdW-DF2 against r²SCAN+rVV10": {"on_each_member's_sign": {"agree": 3, "disagree": 0}, "on_each_pair's_order": {"agree": 2, "disagree": 0, "too_close_to_tell": 1}, "mean_difference": -0.06, "mean_absolute_difference_as_percent_of_the_mean_size": 5.1, "mean_absolute_difference_in_changes_between_members_as_percent_of_their_mean_size": 75.8}, "RPBE-D3 against r²SCAN+rVV10": {"on_each_member's_sign": {"agree": 3, "disagree": 0}, "on_each_pair's_order": {"agree": 2, "disagree": 0, "too_close_to_tell": 1}, "mean_difference": 0.21, "mean_absolute_difference_as_percent_of_the_mean_size": 12.4, "mean_absolute_difference_in_changes_between_members_as_percent_of_their_mean_size": 81.8}, "HSE06-D3 against r²SCAN+rVV10": {"on_each_member's_sign": {"agree": 3, "disagree": 0}, "on_each_pair's_order": {"agree": 2, "disagree": 0, "too_close_to_tell": 1}, "mean_difference": 0.09, "mean_absolute_difference_as_percent_of_the_mean_size": 5.3, "mean_absolute_difference_in_changes_between_members_as_percent_of_their_mean_size": 69.7}, "ωB97M-V against r²SCAN+rVV10": {"on_each_member's_sign": {"agree": 2, "disagree": 0}, "on_each_pair's_order": {"agree": 1, "disagree": 0}, "mean_difference": 0.085, "mean_absolute_difference_as_percent_of_the_mean_size": 4.8, "mean_absolute_difference_in_changes_between_members_as_percent_of_their_mean_size": 16.1}}}]}